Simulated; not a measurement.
{"formula": "La6IrBr10", "space_group": "P-1", "property": "a calculation that gave no result", "of": {"calculation": "a fit to the energies of spin orders", "settings": {"transition": "Curie"}}, "method": {"name": "a fit to the energies of spin orders, for the crystal as relaxed in r²SCAN+rVV10", "program": "The DFT code for the ground state"}, "notes": ["The remaining notes are on the crystal's structure and ground state.", "r²SCAN+rVV10 can choose the wrong magnetic order, or give one to a crystal that really has none."], "caution": "The crystal's structure or ground state is in some doubt; see the notes after the results.", "structure": {"cell": {"a": 7.737, "b": 9.504, "c": 9.587, "alpha": 111.24, "beta": 97.29, "gamma": 108.17}, "sites": [["La", "2i", 0.0159, 0.6939, 0.8954], ["La", "2i", 0.1356, 0.049, 0.7482], ["La", "2i", 0.3848, 0.1585, 0.2019], ["Ir", "1a", 0, 0, 0], ["Br", "2i", 0.0986, 0.3741, 0.8324], ["Br", "2i", 0.1823, 0.7238, 0.6284], ["Br", "2i", 0.263, 0.0697, 0.4552], ["Br", "2i", 0.3892, 0.4899, 0.287], ["Br", "2i", 0.4422, 0.8243, 0.0765]], "relaxed_in": "r²SCAN+rVV10", "starting_structure": "a guess, made by putting other elements into another crystal's structure, and relaxing or resizing it with learned potentials"}, "ground_state": {"method": "r²SCAN+rVV10", "program": "dft", "energy_above_hull_meV_per_atom": 36, "magnetic_order": "ferromagnetic", "kind_of_order_is_decided_in_this_method": false}, "notes_on_the_results": {"notes": ["The calculation in r²SCAN+rVV10 gave no ordering temperature. The couplings were to be fitted to the energies of collinear orders. 15 runs were made, in cells of up to 34 atoms, of which 13 are left out, for moments that changed their sizes or directions. The k-meshes have 18 to 36 points. That leaves too few to fix the couplings, so there are no values. Spins that turn over or change size with their order don't follow a Heisenberg model.", "The remaining notes are on the crystal's structure and ground state.", "The magnetic order is undecided, since a rougher run with opposed spins, which are slight within the atomic spheres, ended near or below parallel spins and wasn't followed up.", "In r²SCAN+rVV10, a gap as narrow as this crystal's is often half the real one, or less."]}, "run_times": {"this_calculation": ["r²SCAN+rVV10 single point, 15 runs (spin-polarised): from 20 s (17 atoms, 36 k-points) to 40 s (34 atoms, 18 k-points) on 16 vCPUs (Intel Xeon), summing to 7.5 min."]}}